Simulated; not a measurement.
{"material": "Pn-3m SiC₂N₄(110) on Fm-3m KF(100)", "family": "junctions of semiconductors and insulators", "design": {"substrate": "KF", "film": "SiC2N4", "fit": 1}, "method": "Our DFT code. r²SCAN+rVV10 with PAW at 480 eV and a dipole correction, on two stoichiometric slabs that meet at one interface, in vacuum. A metal's slab is about 12 Å thick, and another's about 18 to 22 Å, or less in the densest crystals. The learned potential PET-MAD, with D3, thins the strained film, relaxes each slab's far face, and searches the placings of a few stored endings. It moves a magnetic metal, and some other magnets, only as a whole, and those thin as a usual metal does. For up to three pairs of endings, DFT then relaxes up to 6 Å on each side of the interface, with the rest of the film rigid, and the same atoms of each slab alone. The values are those of the pair with the highest work of separation less the cost of its two cuts, which is the potential's less what the bare slabs gain in DFT. Band edges are the unstrained bulk crystals' in HSE06, plus spin–orbit shifts from r²SCAN in VASP where an element is as heavy as Cu (in a magnet, only with Se, Br, Te or I). They are lined up by the atoms' potentials in each slab's middle, and followed to the interface along any field there. Where a metal's carriers enter r²SCAN's own bands, they are read just behind the relaxed atoms. The crystals were relaxed once beforehand in VASP's r²SCAN+rVV10, and PET-MAD ranked their faces.", "check_against_measurements": {"summary": "The valence offsets were compared with published measurements on 103 pairs, whatever face was measured, and the conduction offsets on 40, many of them derived from measured gaps. They were 0.91 and 0.93 eV off (root mean square). Half of the valence offsets were within 0.38 eV, but 19 missed by over 1 eV, and the worst by 3.9 eV. Sorted afterwards, those with a face that is said to be made neutral by a partly filled plane, or with a warning of a field, did no better than predicting no change, and those with a gap of over 6 eV were about 1.2 eV off. The work and the dipole are unchecked. About a fifth of the library was added after this comparison: most of its magnets, ordered alloys and semimetals, every crystal of over 24 atoms, and those with Pr, Nd or a noble gas.", "properties": {"valence offset": {"bar": "missed, with a mean error in a change of 0.92 eV, against a bar of 0.35 and 1.76 for predicting no change", "least_change_taken_as_resolved": "0.95 eV"}, "conduction offset": {"bar": "missed, with a mean error in a change of 0.70 eV, against a bar of 0.35 and 1.42 for predicting no change", "least_change_taken_as_resolved": "0.95 eV"}}}, "known_limit": "Our DFT code often warns that a k-mesh, which is shifted off Γ, lacks the crystal's symmetry. For 107 bulk crystals with that warning, the HSE06 gaps were within 0.1 eV of VASP's. Its effect on the slabs is untested.", "no_result": "In the learned potential PET-MAD the two crystals' atoms mix at once, so the search found no abrupt interface.", "run_times": ["a step, with no result: 904 s on 16 vCPUs (AMD EPYC).", "HSE06 band edges of a bulk crystal in our DFT code, 2 runs (2 to 14 atoms): 5 to 7 s each on 16 vCPUs (AMD EPYC).", "r²SCAN+rVV10 potentials and edges of a bulk crystal in our DFT code, 2 runs (2 to 14 atoms): 5 s each on 16 vCPUs (AMD EPYC)."]}